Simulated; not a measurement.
{"material": "P2₁3 RuSi(110) on I4₁/amd ScVO₄(101)", "family": "junctions of semiconductors and insulators", "design": {"substrate": "ScVO4", "film": "RuSi", "fit": 1}, "method": "One abrupt interface between two stoichiometric slabs in vacuum, at 0 K, with the film strained to the substrate. Indices are on the axes of each space group's standard setting. Each crystal was relaxed beforehand in r²SCAN+rVV10 in VASP. The learned potential PET-MAD ranked its faces and endings, and with D3 chose the arrangement, and but for magnetic metals and some other magnets set the film's thinning and inner displacements and each slab's far face, which DFT holds as they are. r²SCAN+rVV10 in our DFT code (PAW, 480 eV, dipole correction) relaxed up to 6 Å on each side of the interface, and the same atoms of each slab alone, for up to three pairs of endings. The values are those of the pair with the highest work of separation less the cost of its two cuts, which is the potential's less what the bare slabs gain in DFT. Band edges are those of the unstrained bulk crystals in HSE06, plus any spin–orbit shift from r²SCAN in VASP, lined up by the atoms' potentials in each slab's middle, and followed to the interface along any field there.", "check_against_measurements": {"summary": "The valence offsets were compared with published measurements on 103 pairs, whatever face was measured, and the conduction offsets on 40, many of them derived from measured gaps. They were 0.91 and 0.93 eV off (root mean square). Half of the valence offsets were within 0.38 eV, but 19 missed by over 1 eV, and the worst by 3.9 eV. Sorted afterwards, those with a face that is said to be made neutral by a partly filled plane, or with a warning of a field, did no better than predicting no change, and those with a gap of over 6 eV were about 1.2 eV off. The work and the dipole are unchecked. About a fifth of the library was added after this comparison: most of its magnets, ordered alloys and semimetals, every crystal of over 24 atoms, and those with Pr, Nd or a noble gas.", "properties": {"valence offset": {"bar": "missed, with a mean error in a change of 0.92 eV, against a bar of 0.35 and 1.76 for predicting no change", "least_change_taken_as_resolved": "0.95 eV"}, "conduction offset": {"bar": "missed, with a mean error in a change of 0.70 eV, against a bar of 0.35 and 1.42 for predicting no change", "least_change_taken_as_resolved": "0.95 eV"}}}, "warnings": ["Nothing tests how far the two crystals would react in time, or whether this interface could be grown. Other faces, endings or oxygen contents can give very different values."], "caution": "Some of these results are doubtful; see the notes after them.", "substrate": {"formula": "ScVO4", "space_group": "I4_1/amd", "lattice_lengths_A": [6.775, 6.775, 6.118], "face": "(101)", "cells_in_the_ending": 1, "outer_planes_before_relaxing": "Sc, O₃ at 0.4 Å, VO at 1.1 Å, VO at 2.3 Å", "on_the_relaxed_bare_face": "each element's outermost atom lies at a depth of 0.0 Å for O, 0.2 Å for Sc and 0.8 Å for V", "hse06_gap_eV": 4.14, "r2scan_rvv10_gap_without_spin_orbit_coupling_eV": 2.99, "spin_orbit_coupling_included": false, "bare_ionisation_energy_eV": 7.4, "bare_electron_affinity_eV": 3.26}, "film": {"formula": "RuSi", "space_group": "P2_13", "lattice_lengths_A": [4.701, 4.701, 4.701], "face": "(110)", "cells_in_the_ending": 1, "outer_planes_before_relaxing": "Si, RuSi at 0.6 Å, Ru₂ at 1.4 Å, RuSi at 2.2 Å", "on_the_relaxed_bare_face": "each element's outermost atom lies at a depth of 0.0 Å for Si and 0.5 Å for Ru", "note": "The lattice lengths are the unstrained crystal's, and the bare levels the strained film's.", "hse06_gap_eV": 0.7, "r2scan_rvv10_gap_without_spin_orbit_coupling_eV": 0.3, "spin_orbit_coupling_included": true, "bare_ionisation_energy_eV": 5.47, "bare_electron_affinity_eV": 4.77}, "fit": "2 cells of RuSi(110) on 2 of ScVO₄(101), with [1-10] along [010], in 61.8 Å² and 208 atoms; the film is strained by +1.9% and −2.9% in the plane and +1.0% along its normal", "values": {"valence_offset_eV": 3.71, "conduction_offset_eV": 0.27, "work_of_separation_J_per_m2": 1.2, "shortest_distance_across_A": 1.71, "interface_dipole_eV": 1.78, "alignment": "staggered (type II), with the lower conduction edge in ScVO₄ and the higher valence edge in RuSi"}, "standard_errors": {"valence_offset_eV": 0.2, "conduction_offset_eV": 0.2, "interface_dipole_eV": 0.2}, "definitions": {"valence_offset_eV": "The film's valence edge less the substrate's.", "conduction_offset_eV": "The film's conduction edge less the substrate's.", "work_of_separation_J_per_m2": "The energy to part the interface into two relaxed slabs, with the film still strained.", "shortest_distance_across_A": "The shortest distance between an atom of the substrate and one of the film.", "interface_dipole_eV": "How far joining raises the film's levels against the substrate's, from where a common vacuum level puts them.", "standard_errors": "Rough allowances for tied endings, a field in a slab, charge in r²SCAN's bands or a semimetal's gap on the k-mesh. They aren't statistical, and leave out the method's own error."}, "search": ["the learned potential PET-MAD, with D3's dispersion, relaxed 32 placings, and has a work of separation of 1.49 J/m² for this one", "ScVO₄ ends, before relaxing and in one cell of its face, in Sc, O₃ at 0.4 Å, VO at 1.1 Å, VO at 2.3 Å", "RuSi ends, before relaxing and in one cell of its face, in Si, RuSi at 0.6 Å, Ru₂ at 1.4 Å, RuSi at 2.2 Å", "RuSi is chiral, and the search may have laid it in either hand"], "other_endings": [], "bonding": "shortest distance across 1.71 Å (Si–O, the film's atom first); contacts within 1.17 times their covalent radii and 0.7 Å of both atoms' shortest: Si–O 6.5 per nm² at 1.71–1.79 Å, Ru–O 4.9 per nm² at 2.14–2.31 Å, Ru–Sc 4.9 per nm² at 2.61–3.09 Å, Si–Sc 1.6 per nm² at 2.94 Å", "structure": {"cell_A": [[-4.038, 5.44, 0.0], [-7.33, -5.44, 0.0], [0.0, 0.0, 53.76]], "symbols": "Sc O O O O V V O O O O Sc Sc O O O O V V O O O O Sc Sc O O O O V V O O O O Sc Sc O O O O V V O O O O Sc Sc O O O O V V O O O O Sc Sc O O O O V V O O O O Sc Sc O O O O V V O O O O Sc Sc O O O O V V O O O O Sc Si Ru Si Ru Ru Ru Si Si Si Ru Si Ru Ru Ru Si Si Si Ru Si Ru Ru Ru Si Si Si Ru Si Ru Ru Ru Si Si Si Ru Si Ru Ru Ru Si Si Si Ru Si Ru Ru Ru Si Si Si Ru Si Ru Ru Ru Si Si Si Ru Si Ru Ru Ru Si Si Si Ru Si Ru Ru Ru Si Si Si Ru Si Ru Ru Ru Si Si Si Ru Si Ru Ru Ru Si Si Si Ru Si Ru Ru Ru Si Si Si Ru Si Ru Ru Ru Si Si Si Ru Si Ru Ru Ru Si Si", "substrate_atoms": 96, "positions_from_the_learned_potential_A": [[-4.38, 0.97, 6.86], [-7.45, -3.02, 6.61], [-9.1, -0.81, 6.62], [-6.09, -0.3, 7.13], [-2.81, 2.13, 7.31], [-8.76, -2.28, 7.38], [-5.99, -0.23, 8.77], [-4.59, 0.82, 8.87], [-8.62, -2.18, 9.11], [-1.7, 0.38, 9.53], [-4.17, 3.7, 9.53], [-3.08, 1.94, 9.84], [-7.65, -1.46, 10.94], [-3.41, 0.04, 11.31], [-4.98, 2.16, 11.31], [-2.13, 2.64, 11.54], [-6.15, -0.35, 12.03], [-4.78, 0.67, 12.1], [-9.27, -2.66, 13.23], [-7.9, -1.65, 13.3], [-4.59, 0.81, 13.78], [-3.31, 3.39, 14.04], [-1.75, 1.29, 14.04], [-6.43, -0.55, 14.37], [-3.59, 1.56, 15.5], [-6.71, -2.39, 15.82], [-8.27, -0.29, 15.82], [-5.43, 0.19, 16.08], [-2.11, 2.65, 16.57], [-8.08, -1.78, 16.64], [-5.23, 0.33, 17.77], [-3.87, 1.35, 17.84], [-7.93, -1.67, 18.36], [-0.94, 0.9, 18.58], [-3.41, 4.29, 18.59], [-2.39, 2.44, 18.79], [-6.87, -0.85, 20.0], [-2.81, 0.43, 20.29], [-4.41, 2.59, 20.16], [-9.02, -2.58, 20.71], [-5.42, 0.21, 21.21], [-4.04, 1.24, 21.08], [-8.75, -2.36, 22.35], [-7.3, -1.33, 22.09], [-3.42, 1.96, 22.61], [-9.6, -0.98, 23.34], [-8.26, -3.63, 23.42], [-5.96, -0.39, 23.22], [-6.03, -4.47, 6.86], [-5.8, 2.42, 6.61], [-3.41, -0.81, 6.62], [-0.41, -0.3, 7.13], [-8.5, 2.13, 7.31], [-3.08, -2.28, 7.38], [-0.31, -0.23, 8.77], [-6.23, -4.62, 8.87], [-2.94, -2.18, 9.11], [-7.39, 0.38, 9.53], [-5.81, -1.74, 9.53], [-4.72, -3.5, 9.84], [-1.97, -1.46, 10.94], [-9.1, 0.04, 11.31], [-6.63, -3.28, 11.31], [-3.78, -2.8, 11.54], [-0.47, -0.35, 12.03], [-6.43, -4.77, 12.1], [-3.59, -2.66, 13.23], [-2.22, -1.65, 13.3], [-6.24, -4.63, 13.78], [-4.96, -2.05, 14.04], [-7.43, 1.29, 14.04], [-0.75, -0.55, 14.37], [-5.23, -3.88, 15.5], [-5.06, 3.05, 15.82], [-2.58, -0.29, 15.82], [-7.07, -5.25, 16.08], [-3.76, -2.79, 16.57], [-2.39, -1.78, 16.64], [-6.88, -5.11, 17.77], [-5.51, -4.09, 17.84], [-6.32, 3.74, 18.4], [-6.61, 0.92, 18.63], [-5.02, -1.14, 18.59], [-8.09, 2.42, 18.83], [-5.17, 4.58, 19.95], [-8.44, 0.52, 20.36], [-5.91, -2.75, 20.19], [-7.53, 2.68, 21.3], [-6.98, -5.13, 21.03], [-5.6, -4.06, 21.18], [-6.92, 3.21, 22.73], [-5.57, 4.23, 22.13], [-5.71, -3.66, 22.92], [-4.06, -1.07, 23.36], [-5.76, 1.76, 23.49], [-0.16, 0.01, 23.0], [-4.09, 4.92, 47.15], [-9.22, 0.31, 46.64], [-9.11, -2.11, 46.48], [-3.27, 1.54, 45.85], [-7.71, -3.99, 45.76], [-3.64, 4.21, 44.91], [-1.91, -0.38, 45.21], [-8.64, -0.39, 44.4], [-2.04, 2.23, 43.92], [-7.14, -2.53, 43.36], [-7.07, -4.9, 43.33], [-5.16, 4.2, 42.52], [-9.62, -1.28, 42.44], [-1.62, 1.48, 41.64], [-3.85, 2.29, 41.67], [-6.55, -3.19, 41.1], [-4.07, 4.97, 40.56], [-9.17, 0.16, 40.01], [-9.04, -2.22, 39.98], [-3.12, 1.48, 39.18], [-7.58, -3.99, 39.12], [-3.64, 4.2, 38.29], [-1.83, -0.43, 38.31], [-8.56, -0.47, 37.74], [-2.05, 2.25, 37.2], [-7.15, -2.56, 36.65], [-7.02, -4.94, 36.62], [-5.14, 4.2, 35.82], [-9.6, -1.27, 35.76], [-1.62, 1.48, 34.93], [-3.85, 2.29, 34.96], [-6.55, -3.19, 34.38], [-4.07, 4.97, 33.84], [-9.17, 0.16, 33.3], [-9.04, -2.22, 33.27], [-3.12, 1.48, 32.46], [-7.58, -3.99, 32.4], [-3.64, 4.2, 31.57], [-1.83, -0.43, 31.6], [-8.56, -0.47, 31.03], [-2.05, 2.25, 30.49], [-7.15, -2.56, 29.94], [-7.02, -4.94, 29.91], [-5.16, 4.17, 29.17], [-9.59, -1.28, 29.04], [-1.55, 1.44, 28.27], [-3.84, 2.26, 28.27], [-6.57, -3.17, 27.61], [-4.06, 5.06, 27.29], [-9.19, 0.22, 26.65], [-9.0, -2.23, 26.55], [-3.23, 1.42, 26.01], [-7.62, -4.02, 25.6], [-3.63, 4.12, 25.15], [-1.8, -0.45, 25.37], [-8.52, -0.4, 24.54], [-7.75, 2.2, 47.15], [-5.56, 3.03, 46.64], [-5.44, 0.61, 46.48], [-6.93, -1.18, 45.85], [-4.04, -1.27, 45.76], [-7.31, 1.49, 44.91], [-5.58, -3.1, 45.21], [-4.97, 2.33, 44.4], [-5.71, -0.49, 43.92], [-3.48, 0.19, 43.36], [-3.41, -2.18, 43.33], [-8.82, 1.48, 42.52], [-5.95, 1.44, 42.44], [-5.28, -1.24, 41.64], [-7.52, -0.43, 41.67], [-2.88, -0.47, 41.1], [-7.73, 2.25, 40.56], [-5.5, 2.88, 40.01], [-5.37, 0.5, 39.98], [-6.79, -1.24, 39.18], [-3.92, -1.27, 39.12], [-7.3, 1.48, 38.29], [-5.5, -3.15, 38.31], [-4.9, 2.25, 37.74], [-5.71, -0.47, 37.2], [-3.48, 0.16, 36.65], [-3.35, -2.22, 36.62], [-8.8, 1.48, 35.82], [-5.93, 1.45, 35.76], [-5.28, -1.24, 34.93], [-7.52, -0.43, 34.96], [-2.88, -0.47, 34.38], [-7.73, 2.25, 33.84], [-5.5, 2.88, 33.3], [-5.37, 0.5, 33.27], [-6.79, -1.24, 32.46], [-3.92, -1.27, 32.4], [-7.3, 1.48, 31.57], [-5.5, -3.15, 31.6], [-4.9, 2.25, 31.03], [-5.71, -0.47, 30.49], [-3.48, 0.16, 29.94], [-3.35, -2.22, 29.91], [-8.81, 1.48, 29.14], [-5.95, 1.43, 29.05], [-5.25, -1.28, 28.19], [-7.5, -0.43, 28.25], [-2.96, -0.5, 27.66], [-7.81, 2.29, 27.13], [-5.57, 2.94, 26.68], [-5.4, 0.49, 26.48], [-6.82, -1.28, 25.76], [-3.98, -1.35, 25.5], [-7.3, 1.49, 24.92], [-5.54, -3.24, 24.65], [-4.21, 2.16, 24.1]], "relaxed_positions_A": [[-4.38, 0.97, 6.86], [-7.45, -3.02, 6.61], [-9.1, -0.81, 6.62], [-6.09, -0.3, 7.13], [-2.81, 2.13, 7.31], [-8.76, -2.28, 7.38], [-5.99, -0.23, 8.77], [-4.59, 0.82, 8.87], [-8.62, -2.18, 9.11], [-1.7, 0.38, 9.53], [-4.17, 3.7, 9.53], [-3.08, 1.94, 9.84], [-7.65, -1.46, 10.94], [-3.41, 0.04, 11.31], [-4.98, 2.16, 11.31], [-2.13, 2.64, 11.54], [-6.15, -0.35, 12.03], [-4.78, 0.67, 12.1], [-9.27, -2.66, 13.23], [-7.9, -1.65, 13.3], [-4.59, 0.81, 13.78], [-3.31, 3.39, 14.04], [-1.75, 1.29, 14.04], [-6.43, -0.55, 14.37], [-3.59, 1.56, 15.5], [-6.71, -2.39, 15.82], [-8.27, -0.29, 15.82], [-5.43, 0.19, 16.08], [-2.11, 2.65, 16.57], [-8.08, -1.78, 16.64], [-5.23, 0.33, 17.77], [-3.87, 1.35, 17.84], [-7.91, -1.65, 18.34], [-0.93, 0.92, 18.57], [-3.42, 4.28, 18.56], [-2.41, 2.43, 18.79], [-6.87, -0.84, 20.0], [-2.75, 0.53, 20.3], [-4.43, 2.6, 20.11], [-9.06, -2.39, 20.63], [-5.37, 0.2, 21.22], [-4.04, 1.28, 21.08], [-8.74, -2.28, 22.27], [-7.25, -1.3, 22.09], [-3.48, 2.06, 22.58], [-9.57, -1.0, 23.37], [-8.33, -3.64, 23.17], [-5.89, -0.4, 23.24], [-6.03, -4.47, 6.86], [-5.8, 2.42, 6.61], [-3.41, -0.81, 6.62], [-0.41, -0.3, 7.13], [-8.5, 2.13, 7.31], [-3.08, -2.28, 7.38], [-0.31, -0.23, 8.77], [-6.23, -4.62, 8.87], [-2.94, -2.18, 9.11], [-7.39, 0.38, 9.53], [-5.81, -1.74, 9.53], [-4.72, -3.5, 9.84], [-1.97, -1.46, 10.94], [-9.1, 0.04, 11.31], [-6.63, -3.28, 11.31], [-3.78, -2.8, 11.54], [-0.47, -0.35, 12.03], [-6.43, -4.77, 12.1], [-3.59, -2.66, 13.23], [-2.22, -1.65, 13.3], [-6.24, -4.63, 13.78], [-4.96, -2.05, 14.04], [-7.43, 1.29, 14.04], [-0.75, -0.55, 14.37], [-5.23, -3.88, 15.5], [-5.06, 3.05, 15.82], [-2.58, -0.29, 15.82], [-7.07, -5.25, 16.08], [-3.76, -2.79, 16.57], [-2.39, -1.78, 16.64], [-6.88, -5.11, 17.77], [-5.51, -4.09, 17.84], [-6.33, 3.76, 18.39], [-6.61, 0.93, 18.62], [-5.02, -1.14, 18.59], [-8.1, 2.42, 18.89], [-5.18, 4.6, 19.96], [-8.4, 0.56, 20.36], [-5.95, -2.76, 20.19], [-7.56, 2.75, 21.24], [-6.95, -5.18, 21.02], [-5.61, -4.07, 21.19], [-6.92, 3.22, 22.7], [-5.55, 4.22, 22.1], [-5.72, -3.7, 22.95], [-3.98, -1.05, 23.42], [-5.79, 1.78, 23.49], [-0.14, 0.02, 22.99], [-4.08, 4.91, 47.22], [-9.22, 0.3, 46.71], [-9.11, -2.12, 46.55], [-3.26, 1.53, 45.92], [-7.71, -4.01, 45.83], [-3.64, 4.2, 44.98], [-1.91, -0.4, 45.28], [-8.63, -0.4, 44.47], [-2.04, 2.21, 43.99], [-7.14, -2.54, 43.43], [-7.07, -4.91, 43.4], [-5.16, 4.19, 42.59], [-9.61, -1.29, 42.51], [-1.62, 1.46, 41.71], [-3.85, 2.28, 41.74], [-6.54, -3.2, 41.17], [-4.06, 4.96, 40.63], [-9.17, 0.15, 40.08], [-9.03, -2.23, 40.05], [-3.12, 1.47, 39.25], [-7.58, -4.0, 39.19], [-3.63, 4.18, 38.36], [-1.83, -0.44, 38.39], [-8.56, -0.48, 37.81], [-2.05, 2.24, 37.27], [-7.15, -2.57, 36.72], [-7.01, -4.95, 36.69], [-5.14, 4.19, 35.89], [-9.6, -1.28, 35.83], [-1.62, 1.46, 35.0], [-3.85, 2.28, 35.03], [-6.54, -3.2, 34.45], [-4.06, 4.96, 33.92], [-9.17, 0.15, 33.37], [-9.03, -2.23, 33.34], [-3.12, 1.47, 32.54], [-7.58, -4.0, 32.47], [-3.63, 4.18, 31.64], [-1.83, -0.44, 31.67], [-8.56, -0.48, 31.1], [-2.05, 2.24, 30.56], [-7.15, -2.57, 30.01], [-7.01, -4.95, 29.98], [-5.15, 4.18, 29.21], [-9.59, -1.29, 29.14], [-1.59, 1.46, 28.35], [-3.85, 2.24, 28.32], [-6.54, -3.17, 27.69], [-4.03, 5.04, 27.35], [-9.13, 0.13, 26.7], [-9.0, -2.27, 26.56], [-3.18, 1.4, 25.99], [-7.57, -4.06, 25.76], [-3.65, 4.13, 25.18], [-1.78, -0.45, 25.38], [-8.46, -0.44, 24.55], [-7.75, 2.19, 47.22], [-5.55, 3.02, 46.71], [-5.44, 0.6, 46.55], [-6.93, -1.19, 45.92], [-4.04, -1.29, 45.83], [-7.3, 1.48, 44.98], [-5.57, -3.12, 45.28], [-4.97, 2.32, 44.47], [-5.7, -0.51, 43.99], [-3.48, 0.18, 43.43], [-3.41, -2.19, 43.4], [-8.82, 1.47, 42.59], [-5.95, 1.43, 42.51], [-5.28, -1.26, 41.71], [-7.51, -0.44, 41.74], [-2.88, -0.48, 41.17], [-7.73, 2.24, 40.63], [-5.5, 2.87, 40.08], [-5.37, 0.49, 40.05], [-6.78, -1.25, 39.25], [-3.91, -1.28, 39.19], [-7.3, 1.46, 38.36], [-5.5, -3.16, 38.39], [-4.9, 2.24, 37.81], [-5.71, -0.48, 37.27], [-3.48, 0.15, 36.72], [-3.35, -2.23, 36.69], [-8.8, 1.47, 35.89], [-5.93, 1.44, 35.83], [-5.28, -1.26, 35.0], [-7.51, -0.44, 35.03], [-2.88, -0.48, 34.45], [-7.73, 2.24, 33.92], [-5.5, 2.87, 33.37], [-5.37, 0.49, 33.34], [-6.78, -1.25, 32.54], [-3.91, -1.28, 32.47], [-7.3, 1.46, 31.64], [-5.5, -3.16, 31.67], [-4.9, 2.24, 31.1], [-5.71, -0.48, 30.56], [-3.48, 0.15, 30.01], [-3.35, -2.23, 29.98], [-8.8, 1.48, 29.18], [-5.93, 1.43, 29.13], [-5.26, -1.26, 28.27], [-7.5, -0.46, 28.33], [-2.92, -0.47, 27.72], [-7.74, 2.24, 27.2], [-5.5, 2.87, 26.7], [-5.37, 0.45, 26.51], [-6.77, -1.34, 25.79], [-3.93, -1.38, 25.67], [-7.3, 1.46, 24.97], [-5.57, -3.28, 24.68], [-4.23, 2.19, 24.11]], "largest_force_eV_per_A": 0.066}, "notes_on_the_results": {"warnings": ["The slab of ScVO₄ carries a field, by which its levels are put 0.14 eV lower at the interface than in its middle. The values are less sure for that.", "Alone, the slab of RuSi has states deep in its gap, as a face that isn't fully reconstructed does. Its bare levels, the dipole and the work may therefore be far from a real surface's, and so may the line-up where the crystals hardly bond.", "In r²SCAN's narrower gaps the two crystals' bands overlap, so charge that passes between them may make the offsets too small."]}, "run_times": ["structure search with the learned potential PET-MAD and D3 (208 atoms): 371 s on 16 vCPUs (Intel Xeon).", "r²SCAN+rVV10 potentials and edges of a bulk crystal in our DFT code, 2 runs (8 to 12 atoms): 6 to 7 s each on 16 vCPUs (AMD EPYC).", "HSE06 band edges of a bulk crystal in our DFT code, 2 runs (8 to 12 atoms): 9 to 10 s each on 16 vCPUs (AMD EPYC).", "r²SCAN+rVV10 relaxation of a slab in our DFT code, 3 runs (96 to 208 atoms): 92 to 1,543 s each on 16 vCPUs (Intel Xeon).", "r²SCAN+rVV10 single point of a slab in our DFT code, 3 runs (96 to 208 atoms): 75 to 363 s each on 16 vCPUs (AMD EPYC, Intel Xeon)."]}